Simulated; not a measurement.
{"interface": "coincidence interface of Rh(111) with Ti-terminated TiN(111)", "series": ["Clean interfaces of Rh(111) with liners and caps", "Clean interfaces of conductors with Ti-terminated TiN(111)"], "method": "Plane-wave PAW r²SCAN in our DFT code, at 0 K, with a smooth cutoff centred on 510 eV. The cell is a superlattice of 187 atoms and 100 Å², with no vacuum. The wire, Rh, has its own lattice, and its partner is strained to fit. The atoms and the period were relaxed with 3×3 k-points in the plane and 0.25 eV of Gaussian smearing. The works are from single points with 4×4 k-points and 0.2 eV, extrapolated to no smearing, each with a search for lower electronic states, magnetic ones included. The superlattice's k-points are staggered along z on purpose, for which our DFT code can warn of an asymmetric mesh. A parted cell has 13 Å of vacuum and a dipole correction, and was shaken and relaxed, with the atoms at the superlattice's second interface held. No reconstruction of a bare face was searched for. r²SCAN+rVV10, PBEsol and RPBE are single points on those structures, scaled to their own volumes of Rh.", "search": "The learned potentials PET-MAD-XS and PET-MAD proposed forms of a slab, in two independent searches. They made 58 relaxations and 96 short anneals, over translations of one crystal and over the number of Rh atoms at the interface. DFT's low forms then had 4 anneals of 20 ps on another learned potential. The orientation and the partner's termination were chosen, and not searched. The interface was kept sharp, so mixing and reaction weren't tried. r²SCAN relaxed 8 of the forms. The lowest (on the finer mesh, where several were close), or a more symmetric one within 0.03 eV of it, was closed into the superlattice, whose second interface is as cut. That was relaxed again when shaken, and with the potential's likeliest vacancies and extra Rh atoms. Nothing there was over 0.05 eV lower.", "known_errors": "On the same structures of nine interfaces with small repeats and no magnetic metal, two of them with compound wires, VASP's r²SCAN (with rVV10 for one), on other k-points, gave works of separation within 0.05 J/m², and within 1.4%, of our DFT code's. In 12 interfaces with elemental wires that were drawn at random, and in five on SiO2, further anneals of twice the length, from another seed, found no form over 0.05 eV lower. No conductor's thickness was tested. A real liner is often amorphous, off its formula, oxidised or mixed with the wire, and a small cell has no widely spaced misfit dislocations.", "lab_check": "This sort missed its lab check, of works of adhesion. Differences between pairs were off by 1.35 J/m², or 143% of their measured size. Ours was the weakest of the one to three interfaces that we calculated for a pair. Those are at 0 K, and their bare faces can be far more reactive than real ones, while most measurements were made hot.", "doubts": ["Some of these results are doubtful; see the notes after them."], "works": {"about": "The work of adhesion parts the two materials, and leaves a perfect face of Rh. It's also the work of separation. The last work parts the wire itself, and leaves its 16 nearest atoms in the cell on the partner, in the nearest minimum.", "work_of_adhesion_J_m2": {"r²SCAN": 5.56, "r²SCAN+rVV10": 6.19, "PBEsol": 5.68, "RPBE": 4.72}, "work_of_parting_within_the_wire_J_m2": {"r²SCAN": 3.4, "r²SCAN+rVV10": 4.17, "PBEsol": 3.81, "RPBE": 2.64}, "weaker_cut_by_the_works_of_separation_and_of_parting": {"within the wire": ["r²SCAN", "r²SCAN+rVV10", "PBEsol", "RPBE"]}}, "r²SCAN": {"surface_cells_of_wire_and_partner": [16, 13], "angle_between_their_shortest_lattice_vectors_deg": 13.9, "wire_strain_percent": 0, "partner_principal_strains_percent": [-0.4, -0.4], "wire_thickness_A": 13.2, "partner_thickness_A": 9.4, "wire_atoms_in_a_full_layer": 16, "wire_atoms_added_at_the_interface": 0, "wires_outer_layers": [{"atoms": 16, "spacing_from_the_partners_first_layer_A": 2.15}], "pairs_across_the_interface": {"Rh-N": {"shortest_A": 3.32}, "Rh-Ti": {"shortest_A": 2.34, "within_3.62_A": {"pairs_per_nm2": 54.0, "mean_A": 2.91}}}, "layers": {"the wire's first layer": {"Rh": {"atoms": 16, "bader_charge_e": -0.49, "range_of_heights_A": 0.16}}, "the partner's first layer": {"Ti": {"atoms": 13, "bader_charge_e": 1.55, "range_of_heights_A": 0.03}}, "the wire's middle": {"Rh": {"atoms": 32, "bader_charge_e": 0.01}}, "the partner's middle": {"N": {"atoms": 13, "bader_charge_e": -1.81}, "Ti": {"atoms": 26, "bader_charge_e": 1.83}}}, "work_functions_of_the_bare_faces_eV": {"wire": 5.14, "partner, as strained": 4.52}, "sum_of_the_sizes_of_the_atoms_moments_muB": {"joined": 0.0, "parted between the materials": 22.5, "parted within the wire": 11.0}, "with_more_or_fewer_of_the_wires_atoms": {"about": "These are on the relaxations' mesh, with atoms taken from or given to bulk Rh. The search's slabs have only about 8 Å of the wire, with a free face, and could slide and rebuild. The defects began in the wire's first two layers, and were relaxed with the period and the second interface held, so the two can differ.", "lowest_formation_energy_found_in_the_superlattice_eV": {"vacancy": 1.38, "extra atom": 4.69}, "lowest_slab_found_by_atoms_added_eV": {"-1": 1.26, "0": 0.0, "+1": 4.82}}}, "structure": {"about": "The superlattice's repeat, relaxed in r²SCAN, in Å. The interface is at z = 11.32, with the wire below it, and x is the wire's [-101].", "cell": [[10.749, 0.0, 0.0], [-5.375, 9.309, 0.0], [5.375, -3.103, 22.64]], "atoms": ["Rh 5.387 1.556 1.406", "Rh 4.014 3.867 1.406", "Rh 6.702 3.900 1.406", "Rh 2.660 1.560 1.409", "Rh 8.061 1.537 1.409", "Rh 5.381 6.226 1.409", "Rh -4.037 8.565 1.422", "Rh -0.032 1.544 1.422", "Rh 4.046 8.523 1.422", "Rh -2.695 6.258 1.437", "Rh 1.295 3.860 1.437", "Rh 1.377 8.514 1.437", "Rh -1.393 3.879 1.445", "Rh -1.335 8.576 1.445", "Rh 2.705 6.177 1.445", "Rh -0.007 6.211 1.480", "Rh 5.367 3.108 3.605", "Rh 2.677 3.105 3.610", "Rh 6.715 0.779 3.610", "Rh 6.710 5.439 3.610", "Rh 1.332 0.787 3.612", "Rh 4.028 0.795 3.612", "Rh 4.034 5.424 3.612", "Rh 5.375 7.762 3.612", "Rh 9.394 0.773 3.612", "Rh 8.040 3.104 3.612", "Rh -2.692 7.780 3.618", "Rh -0.024 3.101 3.618", "Rh 2.694 7.751 3.618", "Rh -1.362 5.438 3.624", "Rh 0.001 7.770 3.624", "Rh 1.339 5.424 3.624", "Rh -1.354 6.998 5.791", "Rh -0.016 4.651 5.791", "Rh 1.347 6.983 5.791", "Rh 5.384 0.012 5.797", "Rh 2.678 4.641 5.797", "Rh 8.040 4.670 5.797", "Rh 1.332 2.317 5.803", "Rh 4.028 2.325 5.803", "Rh 8.069 0.008 5.803", "Rh 6.715 2.339 5.803", "Rh 5.359 4.659 5.803", "Rh 6.700 6.997 5.803", "Rh 2.683 0.007 5.805", "Rh 4.024 6.983 5.805", "Rh 9.394 2.333 5.805", "Rh 10.742 0.004 5.810", "Rh -0.007 6.211 7.935", "Rh 1.320 3.845 7.970", "Rh 6.752 -0.766 7.970", "Rh 8.030 6.244 7.970", "Rh 4.065 -0.748 7.978", "Rh 2.680 6.163 7.978", "Rh 9.357 3.907 7.978", "Rh 5.392 1.568 7.993", "Rh 4.022 3.856 7.993", "Rh 6.688 3.899 7.993", "Rh 2.700 1.552 8.006", "Rh 5.354 6.196 8.006", "Rh 8.048 1.575 8.006", "Rh 9.408 -0.788 8.009", "Rh 12.096 -0.755 8.009", "Rh 10.722 1.556 8.009", "Rh 1.270 5.373 10.137", "Rh 0.079 7.736 10.137", "Rh -1.372 5.523 10.137", "Rh 2.734 7.672 10.251", "Rh -2.643 7.854 10.251", "Rh -0.113 3.106 10.251", "Rh 4.107 0.770 10.264", "Rh 3.973 5.368 10.264", "Rh 8.022 3.185 10.264", "Rh 2.626 3.054 10.268", "Rh 6.784 0.760 10.268", "Rh 6.692 5.508 10.268", "Rh 5.367 3.108 10.293", "Rh 5.400 7.781 10.300", "Rh 9.399 0.742 10.300", "Rh 1.303 0.799 10.300", "Ti 2.850 0.732 12.386", "Ti 4.568 6.476 12.386", "Ti 8.683 2.115 12.386", "Ti 9.515 4.924 12.391", "Ti 4.866 -1.393 12.391", "Ti 1.720 5.791 12.391", "Ti 7.409 7.128 12.393", "Ti 0.864 2.865 12.393", "Ti 7.828 -0.671 12.393", "Ti 3.750 3.602 12.398", "Ti 5.748 1.460 12.398", "Ti 6.604 4.261 12.398", "Ti 10.742 0.004 12.411", "N -1.670 6.648 13.535", "N 0.444 4.552 13.535", "N 1.203 7.431 13.535", "N 9.485 -1.171 13.566", "N 12.388 -0.496 13.566", "N 10.353 1.681 13.566", "N 3.317 5.267 13.581", "N 4.522 0.252 13.581", "N 8.263 3.803 13.581", "N 2.498 2.391 13.590", "N 6.181 5.950 13.590", "N 7.422 0.981 13.590", "N 5.367 3.108 13.612", "Ti -0.007 6.211 14.742", "Ti 7.845 5.485 14.771", "Ti 2.070 4.065 14.771", "Ti 6.187 -0.227 14.771", "Ti 9.928 3.343 14.773", "Ti 2.883 6.940 14.773", "Ti 3.290 -0.960 14.773", "Ti 4.134 1.908 14.784", "Ti 4.945 4.776 14.784", "Ti 7.023 2.639 14.784", "Ti 11.994 1.191 14.790", "Ti 11.143 -1.673 14.790", "Ti 9.089 0.496 14.790", "N 9.506 5.016 16.012", "N 1.645 5.737 16.012", "N 4.951 -1.431 16.012", "N 11.581 2.868 16.023", "N 12.802 -2.154 16.023", "N 7.843 -0.701 16.023", "N 10.742 0.004 16.028", "N 2.892 0.710 16.033", "N 4.529 6.450 16.033", "N 8.682 2.163 16.033", "N 3.715 3.581 16.043", "N 5.783 1.440 16.043", "N 6.604 4.302 16.043", "Ti 10.341 1.682 17.265", "Ti 12.395 -0.487 17.265", "Ti 9.490 -1.182 17.265", "Ti 0.415 4.543 17.271", "Ti 9.086 6.679 17.271", "Ti 6.601 -1.899 17.271", "Ti 2.477 2.378 17.282", "Ti 6.181 5.975 17.282", "Ti 7.444 0.969 17.282", "Ti 8.265 3.833 17.284", "Ti 3.290 5.254 17.284", "Ti 4.547 0.236 17.284", "Ti 5.367 3.108 17.313", "N -0.007 6.211 18.443", "N 9.928 3.368 18.465", "N 14.062 -0.972 18.465", "N 8.236 -2.382 18.465", "N 2.043 4.051 18.474", "N 6.213 -0.243 18.474", "N 7.847 5.515 18.474", "N 11.999 1.180 18.489", "N 9.096 0.505 18.489", "N 11.131 -1.672 18.489", "N 4.157 1.887 18.520", "N 4.915 4.766 18.520", "N 7.029 2.670 18.520", "Ti 10.742 0.004 19.644", "Ti 9.505 5.058 19.657", "Ti 4.987 -1.451 19.657", "Ti 1.610 5.716 19.657", "Ti 8.700 2.190 19.663", "Ti 2.906 0.680 19.663", "Ti 4.495 6.453 19.663", "Ti 3.639 3.527 19.665", "Ti 5.868 1.402 19.665", "Ti 6.594 4.395 19.665", "Ti 11.541 2.843 19.669", "Ti 12.800 -2.107 19.669", "Ti 7.885 -0.723 19.669", "Rh 9.431 -0.790 21.755", "Rh 12.085 -0.733 21.755", "Rh 10.709 1.537 21.755", "Rh -0.007 6.211 21.763", "Rh 3.951 -0.752 21.787", "Rh 2.733 6.264 21.787", "Rh 9.418 3.810 21.787", "Rh 1.387 3.950 21.791", "Rh 6.628 -0.761 21.791", "Rh 8.087 6.134 21.791", "Rh 2.626 1.647 21.804", "Rh 5.473 6.212 21.804", "Rh 8.003 1.464 21.804", "Rh 5.280 1.582 21.918", "Rh 4.089 3.946 21.918", "Rh 6.732 3.795 21.918"]}, "notes_on_the_results": {"doubts": ["For the parted cell our DFT code warned of unconfirmed_state (in r²SCAN, r²SCAN+rVV10, PBEsol and RPBE)."]}, "run_times": ["search for the interface's forms with the learned potentials PET-MAD-XS and PET-MAD, 2 runs (155 atoms): 840 to 1,036 s each on 16 vCPUs (AMD EPYC).", "r²SCAN relaxation of a bulk crystal, in our DFT code, 2 runs (4 to 8 atoms): 9 to 11 s each on 8 vCPUs (AMD EPYC).", "r²SCAN relaxation, in our DFT code, 15 runs (154 to 188 atoms): 15 to 51 s each on one H200.", "anneals by molecular dynamics, and relaxations with a learned potential, and not DFT (155 atoms): 579 s on one shared H100.", "r²SCAN relaxation, in our DFT code, 4 runs (155 to 187 atoms): 13 to 34 s each on one H100.", "r²SCAN single point, in our DFT code, 5 runs (155 to 187 atoms): 12 to 225 s each on one H200.", "r²SCAN single point, in our DFT code (155 atoms): 12 s on one H100.", "search for the second interface's translation with the learned potential PET-MAD (187 atoms): 34 s on 8 vCPUs (AMD EPYC).", "search for vacancies and extra atoms with the learned potential PET-MAD (187 atoms): 191 s on 16 vCPUs (AMD EPYC).", "r²SCAN+rVV10 relaxation of a bulk crystal, in our DFT code (4 atoms): 14 s on 8 vCPUs (AMD EPYC).", "r²SCAN+rVV10 single point, in our DFT code (187 atoms): 65 s on one H100.", "PBEsol relaxation of a bulk crystal, in our DFT code (4 atoms): 13 s on 8 vCPUs (AMD EPYC).", "PBEsol single point, in our DFT code, 3 runs (187 atoms): 34 to 105 s each on one H200.", "RPBE relaxation of a bulk crystal, in our DFT code (4 atoms): 10 s on 8 vCPUs (AMD EPYC).", "RPBE single point, in our DFT code, 3 runs (187 atoms): 37 to 144 s each on one H200.", "r²SCAN+rVV10 single point, in our DFT code, 2 runs (187 atoms): 178 to 206 s each on one H200."]}